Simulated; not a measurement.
{"series": "Thermal ALD from Ru(tmm)(CO)3 and N2H4", "what_changes": "the film or its face", "about": "These values are gathered from the members' own records, and the series may have further members that aren't given here. A pair of members is compared in the methods that have both. The methods disagree on it if two put it in opposite orders, each by more than any stated margin, and it's otherwise too close to tell if one is within that margin. Signs are counted likewise. A percentage is null where the mean size is within the margin. Agreement between methods doesn't show that they're right.", "quantities": [{"quantity": "the lowest temperature at which the film grows, limited or not, in K", "methods_and_checks": ["Our own mean-field simulations of thermal ALD on one face of the film, every 25 °C from 50 to 650 °C, with rate constants from plane-wave DFT: rev-vdW-DF2's structures and vibrations, and each functional's single points. Doses are 10 Pa of the precursor for 2 s and 100 Pa of each co-reactant for 10 s. optB88-vdW is close kin to rev-vdW-DF2, and RPBE has no dispersion, which can give a molecule a false barrier to landing. The model has only the film's own surface and buries free carbon only where a quantity says so, so it can miss the decomposition that ends a real window. It assumes that by-products never return, so that an uphill cycle can run, that a dose of Si or B limits itself, and that just one layer of a compound film can react in a cycle, and mixes freely. It also assumes that H and a co-reactant's own species don't crowd the precursor's, though in DFT's layers they do. Many windows rest on that, so a note gives rev-vdW-DF2's value with shared crowding where it differs. Each cycle has its own list of steps, whose choice can change a carbon-bearing precursor's growth hundreds of times, and decide whether there is any. A full layer can jam, since a step's products need their whole size in it, which can give a false lack of growth. Growth can be very sensitive to those sizes: making one residue 7% smaller cut one cycle's a hundredfold, and giving fragments that differ only in H their own sizes, in place of one, moved some onsets by over 200 K, in several functionals alike. Growth counts as the film's where it's near its composition, the precursor doesn't go on depositing with its residues, and no one foreign solid stays favoured, with over one atom a nm² of its foreign elements on the face, through all the doses (in unlimited growth, the precursor's) of the last cycle, or of most of the last ones where they swing. One usually is after some dose, so a real film may be impure. Growth doesn't count as self-limited where a longer dose of the precursor, or of a co-reactant with Al or Zn, was found to raise the deposit steeply, to several layers. All four functionals put every checked deposition from a halide, a carbonyl or RuO4 too far uphill, by about half of its enthalpy's mean size, so a lack of growth, or etching, may be false even where they agree. This model missed our pass mark against published processes (70% of each outcome right, and temperatures within 50 K, better than guessing their median and 75% in order). So did an earlier version, whose cases guided its changes. It ran at its own doses, on flat faces, and is fitted to no case, but wasn't built blind to any. Growth counted, self-limited or not, at any temperature that the paper tried, unless one foreign solid stayed favoured. The figures are rev-vdW-DF2's. Its new cases are too few for a pass. Of 6 processes that grew the metal, it grew it in 3, but all of those are just old cases with one more dose. In 6 that grew an oxide or a nitride, it grew no metal, but nothing else either. For 7 precursors, its temperatures of decomposition were a mean 219 K from the published ones (42% of the absolute temperature; +162 K with its sign), or 120 K (23%; +40 K) if their carbon can become graphite, against 85 K for guessing their median. Many of the published ones are only upper bounds, and one is disputed. On the old cases, which are no test of the changes, it grew the metal in 19 of the 24 that did (RPBE in 4, and rev-vdW-DF2 in 2 if every adsorbate crowds every other), and wrongly in 3 of the 11 that didn't. It was off by 78 K (16%; +58 K) in 18 lowest reported temperatures of growth, against 47 K for guessing, and by 267 K (50%; +255 K) in 8 of decomposition, or 126 K (24%; +37 K) with graphite, against 86 K. Temperatures outside 50 to 650 °C count as those ends, and without graphite 9 of the 15 precursors didn't decompose below 650 °C. Most of the processes that grew the metal burn the ligands of Ru, Rh or Ir, and none confirms the model's growth from a chloride, or of a silicide or an aluminide. The model also missed our pass mark on published processes for Co, Cu, Ni, Pt, W and four nitrides, with no silicide or aluminide among them. They were listed beforehand, but the model was then changed after runs on closely related cycles, and a few weren't calculated. In rev-vdW-DF2 it grew the metal in 13 of 15 that did (7 if every adsorbate crowds every other, and 4 in RPBE), though two of those were only a Cu precursor's own decomposition. The count stayed at 13 until more of nitrogen's steps were added, which made it 14, but that came after these results had been seen, so the gain is no test. It grew the metal in just 2 of 12 more that had been set aside as poorer tests. It grew a conducting nitride in 2 of 10 that did, and only from 450 °C. Of 28 that gave an oxide, another nitride or nothing, it wrongly grew the conductor in 11 (4 with that crowding), and nothing in 14. With O₂ or O₃ as the only co-reactant, all 12 processes of Co, Cu, Ni and W really gave oxides, but it gave the metal in 7. It was off by a mean 122 K (23% of the absolute temperature; +89 K with its sign) in 11 lowest reported temperatures of growth, most of all on the nitrides, against 79 K for guessing their median. In 11 temperatures of decomposition, many only bounds and none on Cu or Ni, it was off by 264 K (51%; +264 K), or 135 K (26%; +84 K) with graphite, against 66 K. Those figures count as 650 °C the 2 that didn't grow below that, and the 7 that didn't decompose (1 with graphite)."], "members": [{"member": "Ru(0001)", "note": "With shared crowding, none. The cycles already deposit from 573 K in rev-vdW-DF2 (solid C), 548 K in optB88-vdW (solid C) and 573 K in RPBE (solid C), and only the favouring of that solid keeps this from counting. How much of it would form wasn't calculated. At 350 °C rev-vdW-DF2 favours solid C after Ru(tmm)(CO)3, by 1.15 eV an atom. The model keeps such atoms on top, for another dose to remove, so a real film may be less pure, or that solid. The precursor's carbon has no sink in the model's main runs, so any that stays shuts the face, and limits the growth by assumption. A lack of deposition by the precursor alone, or a window's upper end, is therefore no sign that it's stable. In the other limit, if its carbon can also become graphite with no barrier, which may be too easy, the precursor alone first goes on depositing at 300 °C in rev-vdW-DF2. Only bare C atoms and chains become graphite, so any other fragments can jam the face, and delay that by over 100 K.", "rev-vdW-DF2": 598.0, "r²SCAN+rVV10": 623.0, "optB88-vdW": 573.0, "RPBE": 623.0}, {"member": "Ru(10-11)", "note": "With shared crowding, 723 K. The cycles already deposit from 598 K in rev-vdW-DF2 (solid C) and 623 K in r²SCAN+rVV10 (solid C), and only the favouring of that solid keeps this from counting. How much of it would form wasn't calculated. At 375 °C rev-vdW-DF2 favours solid C after Ru(tmm)(CO)3, by 0.88 eV an atom. The model keeps such atoms on top, for another dose to remove, so a real film may be less pure, or that solid. The precursor's carbon has no sink in the model's main runs, so any that stays shuts the face, and limits the growth by assumption. A lack of deposition by the precursor alone, or a window's upper end, is therefore no sign that it's stable. In the other limit, if its carbon can also become graphite with no barrier, which may be too easy, the precursor alone first goes on depositing at 275 °C in rev-vdW-DF2. Only bare C atoms and chains become graphite, so any other fragments can jam the face, and delay that by over 100 K.", "rev-vdW-DF2": 623.0, "r²SCAN+rVV10": 648.0, "optB88-vdW": 623.0, "RPBE": 598.0}, {"member": "Ru(10-15)", "note": "With shared crowding, 773 K. The cycles already deposit from 623 K in rev-vdW-DF2 (solid C), 623 K in r²SCAN+rVV10 (solid C) and 598 K in optB88-vdW (solid C), and only the favouring of that solid keeps this from counting. How much of it would form wasn't calculated. In the model all sites are alike, and each fragment and top has the best place that was found, so on this face every site can act as the step's edge, and the terraces have no paths of their own. As the precursor lands, a ligand already lets go of much of its hold on the metal, so its binding includes that, and its first barriers aren't those of the whole molecule. Whether a search finds such a form is partly chance, and can make similar precursors' binding differ by over 2 eV. The precursor's carbon has no sink in the model's main runs, so any that stays shuts the face, and limits the growth by assumption. A lack of deposition by the precursor alone, or a window's upper end, is therefore no sign that it's stable. In the other limit, if its carbon can also become graphite with no barrier, which may be too easy, the precursor alone first goes on depositing at 125 °C in rev-vdW-DF2. Only bare C atoms and chains become graphite, so any other fragments can jam the face, and delay that by over 100 K.", "rev-vdW-DF2": 723.0, "r²SCAN+rVV10": 723.0, "optB88-vdW": 698.0, "RPBE": 673.0}], "agreement": {"margin": 25.0, "all methods but RPBE": {"on_each_member's_sign": {"agree": 3, "disagree": 0}, "on_each_pair's_order": {"agree": 2, "disagree": 0, "too_close_to_tell": 1}}, "all methods": {"on_each_member's_sign": {"agree": 3, "disagree": 0}, "on_each_pair's_order": {"agree": 2, "disagree": 0, "too_close_to_tell": 1}}, "r²SCAN+rVV10 against rev-vdW-DF2": {"on_each_member's_sign": {"agree": 3, "disagree": 0}, "on_each_pair's_order": {"agree": 2, "disagree": 0, "too_close_to_tell": 1}, "mean_difference": 16.7, "mean_absolute_difference_as_percent_of_the_mean_size": 2.6, "mean_absolute_difference_in_changes_between_members_as_percent_of_their_mean_size": 20.0}, "optB88-vdW against rev-vdW-DF2": {"on_each_member's_sign": {"agree": 3, "disagree": 0}, "on_each_pair's_order": {"agree": 2, "disagree": 0, "too_close_to_tell": 1}, "mean_difference": -16.7, "mean_absolute_difference_as_percent_of_the_mean_size": 2.6, "mean_absolute_difference_in_changes_between_members_as_percent_of_their_mean_size": 20.0}, "RPBE against rev-vdW-DF2": {"on_each_member's_sign": {"agree": 3, "disagree": 0}, "on_each_pair's_order": {"agree": 2, "disagree": 0, "too_close_to_tell": 1}, "mean_difference": -16.7, "mean_absolute_difference_as_percent_of_the_mean_size": 5.1, "mean_absolute_difference_in_changes_between_members_as_percent_of_their_mean_size": 60.0}}}, {"quantity": "the lowest temperature at which one dose of the precursor by itself leaves a C atom a nm² in broken ligands, in K", "methods_and_checks": ["Our own mean-field simulations of thermal ALD on one face of the film, every 25 °C from 50 to 650 °C, with rate constants from plane-wave DFT: rev-vdW-DF2's structures and vibrations, and each functional's single points. Doses are 10 Pa of the precursor for 2 s and 100 Pa of each co-reactant for 10 s. optB88-vdW is close kin to rev-vdW-DF2, and RPBE has no dispersion, which can give a molecule a false barrier to landing. The model has only the film's own surface and buries free carbon only where a quantity says so, so it can miss the decomposition that ends a real window. It assumes that by-products never return, so that an uphill cycle can run, that a dose of Si or B limits itself, and that just one layer of a compound film can react in a cycle, and mixes freely. It also assumes that H and a co-reactant's own species don't crowd the precursor's, though in DFT's layers they do. Many windows rest on that, so a note gives rev-vdW-DF2's value with shared crowding where it differs. Each cycle has its own list of steps, whose choice can change a carbon-bearing precursor's growth hundreds of times, and decide whether there is any. A full layer can jam, since a step's products need their whole size in it, which can give a false lack of growth. Growth can be very sensitive to those sizes: making one residue 7% smaller cut one cycle's a hundredfold, and giving fragments that differ only in H their own sizes, in place of one, moved some onsets by over 200 K, in several functionals alike. Growth counts as the film's where it's near its composition, the precursor doesn't go on depositing with its residues, and no one foreign solid stays favoured, with over one atom a nm² of its foreign elements on the face, through all the doses (in unlimited growth, the precursor's) of the last cycle, or of most of the last ones where they swing. One usually is after some dose, so a real film may be impure. Growth doesn't count as self-limited where a longer dose of the precursor, or of a co-reactant with Al or Zn, was found to raise the deposit steeply, to several layers. All four functionals put every checked deposition from a halide, a carbonyl or RuO4 too far uphill, by about half of its enthalpy's mean size, so a lack of growth, or etching, may be false even where they agree. This model missed our pass mark against published processes (70% of each outcome right, and temperatures within 50 K, better than guessing their median and 75% in order). So did an earlier version, whose cases guided its changes. It ran at its own doses, on flat faces, and is fitted to no case, but wasn't built blind to any. Growth counted, self-limited or not, at any temperature that the paper tried, unless one foreign solid stayed favoured. The figures are rev-vdW-DF2's. Its new cases are too few for a pass. Of 6 processes that grew the metal, it grew it in 3, but all of those are just old cases with one more dose. In 6 that grew an oxide or a nitride, it grew no metal, but nothing else either. For 7 precursors, its temperatures of decomposition were a mean 219 K from the published ones (42% of the absolute temperature; +162 K with its sign), or 120 K (23%; +40 K) if their carbon can become graphite, against 85 K for guessing their median. Many of the published ones are only upper bounds, and one is disputed. On the old cases, which are no test of the changes, it grew the metal in 19 of the 24 that did (RPBE in 4, and rev-vdW-DF2 in 2 if every adsorbate crowds every other), and wrongly in 3 of the 11 that didn't. It was off by 78 K (16%; +58 K) in 18 lowest reported temperatures of growth, against 47 K for guessing, and by 267 K (50%; +255 K) in 8 of decomposition, or 126 K (24%; +37 K) with graphite, against 86 K. Temperatures outside 50 to 650 °C count as those ends, and without graphite 9 of the 15 precursors didn't decompose below 650 °C. Most of the processes that grew the metal burn the ligands of Ru, Rh or Ir, and none confirms the model's growth from a chloride, or of a silicide or an aluminide. The model also missed our pass mark on published processes for Co, Cu, Ni, Pt, W and four nitrides, with no silicide or aluminide among them. They were listed beforehand, but the model was then changed after runs on closely related cycles, and a few weren't calculated. In rev-vdW-DF2 it grew the metal in 13 of 15 that did (7 if every adsorbate crowds every other, and 4 in RPBE), though two of those were only a Cu precursor's own decomposition. The count stayed at 13 until more of nitrogen's steps were added, which made it 14, but that came after these results had been seen, so the gain is no test. It grew the metal in just 2 of 12 more that had been set aside as poorer tests. It grew a conducting nitride in 2 of 10 that did, and only from 450 °C. Of 28 that gave an oxide, another nitride or nothing, it wrongly grew the conductor in 11 (4 with that crowding), and nothing in 14. With O₂ or O₃ as the only co-reactant, all 12 processes of Co, Cu, Ni and W really gave oxides, but it gave the metal in 7. It was off by a mean 122 K (23% of the absolute temperature; +89 K with its sign) in 11 lowest reported temperatures of growth, most of all on the nitrides, against 79 K for guessing their median. In 11 temperatures of decomposition, many only bounds and none on Cu or Ni, it was off by 264 K (51%; +264 K), or 135 K (26%; +84 K) with graphite, against 66 K. Those figures count as 650 °C the 2 that didn't grow below that, and the 7 that didn't decompose (1 with graphite)."], "members": [{"member": "Ru(0001)", "note": "Perhaps lower in rev-vdW-DF2, r²SCAN+rVV10, optB88-vdW and RPBE. The precursor's carbon has no sink in the model's main runs, so any that stays shuts the face, and limits the growth by assumption. A lack of deposition by the precursor alone, or a window's upper end, is therefore no sign that it's stable. In the other limit, if its carbon can also become graphite with no barrier, which may be too easy, the precursor alone first goes on depositing at 300 °C in rev-vdW-DF2. Only bare C atoms and chains become graphite, so any other fragments can jam the face, and delay that by over 100 K.", "rev-vdW-DF2": 323.0, "r²SCAN+rVV10": 323.0, "optB88-vdW": 323.0, "RPBE": 323.0}, {"member": "Ru(10-11)", "note": "Perhaps lower in rev-vdW-DF2, r²SCAN+rVV10, optB88-vdW and RPBE. The precursor's carbon has no sink in the model's main runs, so any that stays shuts the face, and limits the growth by assumption. A lack of deposition by the precursor alone, or a window's upper end, is therefore no sign that it's stable. In the other limit, if its carbon can also become graphite with no barrier, which may be too easy, the precursor alone first goes on depositing at 275 °C in rev-vdW-DF2. Only bare C atoms and chains become graphite, so any other fragments can jam the face, and delay that by over 100 K.", "rev-vdW-DF2": 323.0, "r²SCAN+rVV10": 323.0, "optB88-vdW": 323.0, "RPBE": 323.0}, {"member": "Ru(10-15)", "note": "Perhaps lower in rev-vdW-DF2, r²SCAN+rVV10, optB88-vdW and RPBE. In the model all sites are alike, and each fragment and top has the best place that was found, so on this face every site can act as the step's edge, and the terraces have no paths of their own. As the precursor lands, a ligand already lets go of much of its hold on the metal, so its binding includes that, and its first barriers aren't those of the whole molecule. Whether a search finds such a form is partly chance, and can make similar precursors' binding differ by over 2 eV. The precursor's carbon has no sink in the model's main runs, so any that stays shuts the face, and limits the growth by assumption. A lack of deposition by the precursor alone, or a window's upper end, is therefore no sign that it's stable. In the other limit, if its carbon can also become graphite with no barrier, which may be too easy, the precursor alone first goes on depositing at 125 °C in rev-vdW-DF2. Only bare C atoms and chains become graphite, so any other fragments can jam the face, and delay that by over 100 K.", "rev-vdW-DF2": 323.0, "r²SCAN+rVV10": 323.0, "optB88-vdW": 323.0, "RPBE": 323.0}], "agreement": {"margin": 25.0, "all methods but RPBE": {"on_each_member's_sign": {"agree": 3, "disagree": 0}, "on_each_pair's_order": {"agree": 0, "disagree": 0, "too_close_to_tell": 3}}, "all methods": {"on_each_member's_sign": {"agree": 3, "disagree": 0}, "on_each_pair's_order": {"agree": 0, "disagree": 0, "too_close_to_tell": 3}}, "r²SCAN+rVV10 against rev-vdW-DF2": {"on_each_member's_sign": {"agree": 3, "disagree": 0}, "on_each_pair's_order": {"agree": 0, "disagree": 0, "too_close_to_tell": 3}, "mean_difference": 0.0, "mean_absolute_difference_as_percent_of_the_mean_size": 0.0, "mean_absolute_difference_in_changes_between_members_as_percent_of_their_mean_size": null}, "optB88-vdW against rev-vdW-DF2": {"on_each_member's_sign": {"agree": 3, "disagree": 0}, "on_each_pair's_order": {"agree": 0, "disagree": 0, "too_close_to_tell": 3}, "mean_difference": 0.0, "mean_absolute_difference_as_percent_of_the_mean_size": 0.0, "mean_absolute_difference_in_changes_between_members_as_percent_of_their_mean_size": null}, "RPBE against rev-vdW-DF2": {"on_each_member's_sign": {"agree": 3, "disagree": 0}, "on_each_pair's_order": {"agree": 0, "disagree": 0, "too_close_to_tell": 3}, "mean_difference": 0.0, "mean_absolute_difference_as_percent_of_the_mean_size": 0.0, "mean_absolute_difference_in_changes_between_members_as_percent_of_their_mean_size": null}}}, {"quantity": "the lowest temperature at which the precursor by itself goes on depositing if its carbon can also become graphite with no barrier, in K", "methods_and_checks": ["Our own mean-field simulations of thermal ALD on one face of the film, every 25 °C from 50 to 650 °C, with rate constants from plane-wave DFT: rev-vdW-DF2's structures and vibrations, and each functional's single points. Doses are 10 Pa of the precursor for 2 s and 100 Pa of each co-reactant for 10 s. optB88-vdW is close kin to rev-vdW-DF2, and RPBE has no dispersion, which can give a molecule a false barrier to landing. The model has only the film's own surface and buries free carbon only where a quantity says so, so it can miss the decomposition that ends a real window. It assumes that by-products never return, so that an uphill cycle can run, that a dose of Si or B limits itself, and that just one layer of a compound film can react in a cycle, and mixes freely. It also assumes that H and a co-reactant's own species don't crowd the precursor's, though in DFT's layers they do. Many windows rest on that, so a note gives rev-vdW-DF2's value with shared crowding where it differs. Each cycle has its own list of steps, whose choice can change a carbon-bearing precursor's growth hundreds of times, and decide whether there is any. A full layer can jam, since a step's products need their whole size in it, which can give a false lack of growth. Growth can be very sensitive to those sizes: making one residue 7% smaller cut one cycle's a hundredfold, and giving fragments that differ only in H their own sizes, in place of one, moved some onsets by over 200 K, in several functionals alike. Growth counts as the film's where it's near its composition, the precursor doesn't go on depositing with its residues, and no one foreign solid stays favoured, with over one atom a nm² of its foreign elements on the face, through all the doses (in unlimited growth, the precursor's) of the last cycle, or of most of the last ones where they swing. One usually is after some dose, so a real film may be impure. Growth doesn't count as self-limited where a longer dose of the precursor, or of a co-reactant with Al or Zn, was found to raise the deposit steeply, to several layers. All four functionals put every checked deposition from a halide, a carbonyl or RuO4 too far uphill, by about half of its enthalpy's mean size, so a lack of growth, or etching, may be false even where they agree. This model missed our pass mark against published processes (70% of each outcome right, and temperatures within 50 K, better than guessing their median and 75% in order). So did an earlier version, whose cases guided its changes. It ran at its own doses, on flat faces, and is fitted to no case, but wasn't built blind to any. Growth counted, self-limited or not, at any temperature that the paper tried, unless one foreign solid stayed favoured. The figures are rev-vdW-DF2's. Its new cases are too few for a pass. Of 6 processes that grew the metal, it grew it in 3, but all of those are just old cases with one more dose. In 6 that grew an oxide or a nitride, it grew no metal, but nothing else either. For 7 precursors, its temperatures of decomposition were a mean 219 K from the published ones (42% of the absolute temperature; +162 K with its sign), or 120 K (23%; +40 K) if their carbon can become graphite, against 85 K for guessing their median. Many of the published ones are only upper bounds, and one is disputed. On the old cases, which are no test of the changes, it grew the metal in 19 of the 24 that did (RPBE in 4, and rev-vdW-DF2 in 2 if every adsorbate crowds every other), and wrongly in 3 of the 11 that didn't. It was off by 78 K (16%; +58 K) in 18 lowest reported temperatures of growth, against 47 K for guessing, and by 267 K (50%; +255 K) in 8 of decomposition, or 126 K (24%; +37 K) with graphite, against 86 K. Temperatures outside 50 to 650 °C count as those ends, and without graphite 9 of the 15 precursors didn't decompose below 650 °C. Most of the processes that grew the metal burn the ligands of Ru, Rh or Ir, and none confirms the model's growth from a chloride, or of a silicide or an aluminide. The model also missed our pass mark on published processes for Co, Cu, Ni, Pt, W and four nitrides, with no silicide or aluminide among them. They were listed beforehand, but the model was then changed after runs on closely related cycles, and a few weren't calculated. In rev-vdW-DF2 it grew the metal in 13 of 15 that did (7 if every adsorbate crowds every other, and 4 in RPBE), though two of those were only a Cu precursor's own decomposition. The count stayed at 13 until more of nitrogen's steps were added, which made it 14, but that came after these results had been seen, so the gain is no test. It grew the metal in just 2 of 12 more that had been set aside as poorer tests. It grew a conducting nitride in 2 of 10 that did, and only from 450 °C. Of 28 that gave an oxide, another nitride or nothing, it wrongly grew the conductor in 11 (4 with that crowding), and nothing in 14. With O₂ or O₃ as the only co-reactant, all 12 processes of Co, Cu, Ni and W really gave oxides, but it gave the metal in 7. It was off by a mean 122 K (23% of the absolute temperature; +89 K with its sign) in 11 lowest reported temperatures of growth, most of all on the nitrides, against 79 K for guessing their median. In 11 temperatures of decomposition, many only bounds and none on Cu or Ni, it was off by 264 K (51%; +264 K), or 135 K (26%; +84 K) with graphite, against 66 K. Those figures count as 650 °C the 2 that didn't grow below that, and the 7 that didn't decompose (1 with graphite)."], "members": [{"member": "Ru(0001)", "note": "The precursor's carbon has no sink in the model's main runs, so any that stays shuts the face, and limits the growth by assumption. A lack of deposition by the precursor alone, or a window's upper end, is therefore no sign that it's stable. In the other limit, if its carbon can also become graphite with no barrier, which may be too easy, the precursor alone first goes on depositing at 300 °C in rev-vdW-DF2. Only bare C atoms and chains become graphite, so any other fragments can jam the face, and delay that by over 100 K.", "rev-vdW-DF2": 573.0, "r²SCAN+rVV10": 598.0, "optB88-vdW": 573.0, "RPBE": 473.0}, {"member": "Ru(10-11)", "note": "With shared crowding, 523 K. The precursor's carbon has no sink in the model's main runs, so any that stays shuts the face, and limits the growth by assumption. A lack of deposition by the precursor alone, or a window's upper end, is therefore no sign that it's stable. In the other limit, if its carbon can also become graphite with no barrier, which may be too easy, the precursor alone first goes on depositing at 275 °C in rev-vdW-DF2. Only bare C atoms and chains become graphite, so any other fragments can jam the face, and delay that by over 100 K.", "rev-vdW-DF2": 548.0, "r²SCAN+rVV10": 548.0, "optB88-vdW": 573.0, "RPBE": 473.0}, {"member": "Ru(10-15)", "note": "With shared crowding, 473 K. In the model all sites are alike, and each fragment and top has the best place that was found, so on this face every site can act as the step's edge, and the terraces have no paths of their own. As the precursor lands, a ligand already lets go of much of its hold on the metal, so its binding includes that, and its first barriers aren't those of the whole molecule. Whether a search finds such a form is partly chance, and can make similar precursors' binding differ by over 2 eV. The precursor's carbon has no sink in the model's main runs, so any that stays shuts the face, and limits the growth by assumption. A lack of deposition by the precursor alone, or a window's upper end, is therefore no sign that it's stable. In the other limit, if its carbon can also become graphite with no barrier, which may be too easy, the precursor alone first goes on depositing at 125 °C in rev-vdW-DF2. Only bare C atoms and chains become graphite, so any other fragments can jam the face, and delay that by over 100 K.", "rev-vdW-DF2": 398.0, "r²SCAN+rVV10": 423.0, "optB88-vdW": 398.0, "RPBE": 398.0}], "agreement": {"margin": 25.0, "all methods but RPBE": {"on_each_member's_sign": {"agree": 3, "disagree": 0}, "on_each_pair's_order": {"agree": 2, "disagree": 0, "too_close_to_tell": 1}}, "all methods": {"on_each_member's_sign": {"agree": 3, "disagree": 0}, "on_each_pair's_order": {"agree": 2, "disagree": 0, "too_close_to_tell": 1}}, "r²SCAN+rVV10 against rev-vdW-DF2": {"on_each_member's_sign": {"agree": 3, "disagree": 0}, "on_each_pair's_order": {"agree": 2, "disagree": 0, "too_close_to_tell": 1}, "mean_difference": 16.7, "mean_absolute_difference_as_percent_of_the_mean_size": 3.3, "mean_absolute_difference_in_changes_between_members_as_percent_of_their_mean_size": 14.3}, "optB88-vdW against rev-vdW-DF2": {"on_each_member's_sign": {"agree": 3, "disagree": 0}, "on_each_pair's_order": {"agree": 2, "disagree": 0, "too_close_to_tell": 1}, "mean_difference": 8.33, "mean_absolute_difference_as_percent_of_the_mean_size": 1.6, "mean_absolute_difference_in_changes_between_members_as_percent_of_their_mean_size": 14.3}, "RPBE against rev-vdW-DF2": {"on_each_member's_sign": {"agree": 3, "disagree": 0}, "on_each_pair's_order": {"agree": 2, "disagree": 0, "too_close_to_tell": 1}, "mean_difference": -58.3, "mean_absolute_difference_as_percent_of_the_mean_size": 11.5, "mean_absolute_difference_in_changes_between_members_as_percent_of_their_mean_size": 57.1}}}, {"quantity": "the width of the film's window of self-limited growth up to 400 °C, in K (25 for each temperature in it)", "methods_and_checks": ["Our own mean-field simulations of thermal ALD on one face of the film, every 25 °C from 50 to 650 °C, with rate constants from plane-wave DFT: rev-vdW-DF2's structures and vibrations, and each functional's single points. Doses are 10 Pa of the precursor for 2 s and 100 Pa of each co-reactant for 10 s. optB88-vdW is close kin to rev-vdW-DF2, and RPBE has no dispersion, which can give a molecule a false barrier to landing. The model has only the film's own surface and buries free carbon only where a quantity says so, so it can miss the decomposition that ends a real window. It assumes that by-products never return, so that an uphill cycle can run, that a dose of Si or B limits itself, and that just one layer of a compound film can react in a cycle, and mixes freely. It also assumes that H and a co-reactant's own species don't crowd the precursor's, though in DFT's layers they do. Many windows rest on that, so a note gives rev-vdW-DF2's value with shared crowding where it differs. Each cycle has its own list of steps, whose choice can change a carbon-bearing precursor's growth hundreds of times, and decide whether there is any. A full layer can jam, since a step's products need their whole size in it, which can give a false lack of growth. Growth can be very sensitive to those sizes: making one residue 7% smaller cut one cycle's a hundredfold, and giving fragments that differ only in H their own sizes, in place of one, moved some onsets by over 200 K, in several functionals alike. Growth counts as the film's where it's near its composition, the precursor doesn't go on depositing with its residues, and no one foreign solid stays favoured, with over one atom a nm² of its foreign elements on the face, through all the doses (in unlimited growth, the precursor's) of the last cycle, or of most of the last ones where they swing. One usually is after some dose, so a real film may be impure. Growth doesn't count as self-limited where a longer dose of the precursor, or of a co-reactant with Al or Zn, was found to raise the deposit steeply, to several layers. All four functionals put every checked deposition from a halide, a carbonyl or RuO4 too far uphill, by about half of its enthalpy's mean size, so a lack of growth, or etching, may be false even where they agree. This model missed our pass mark against published processes (70% of each outcome right, and temperatures within 50 K, better than guessing their median and 75% in order). So did an earlier version, whose cases guided its changes. It ran at its own doses, on flat faces, and is fitted to no case, but wasn't built blind to any. Growth counted, self-limited or not, at any temperature that the paper tried, unless one foreign solid stayed favoured. The figures are rev-vdW-DF2's. Its new cases are too few for a pass. Of 6 processes that grew the metal, it grew it in 3, but all of those are just old cases with one more dose. In 6 that grew an oxide or a nitride, it grew no metal, but nothing else either. For 7 precursors, its temperatures of decomposition were a mean 219 K from the published ones (42% of the absolute temperature; +162 K with its sign), or 120 K (23%; +40 K) if their carbon can become graphite, against 85 K for guessing their median. Many of the published ones are only upper bounds, and one is disputed. On the old cases, which are no test of the changes, it grew the metal in 19 of the 24 that did (RPBE in 4, and rev-vdW-DF2 in 2 if every adsorbate crowds every other), and wrongly in 3 of the 11 that didn't. It was off by 78 K (16%; +58 K) in 18 lowest reported temperatures of growth, against 47 K for guessing, and by 267 K (50%; +255 K) in 8 of decomposition, or 126 K (24%; +37 K) with graphite, against 86 K. Temperatures outside 50 to 650 °C count as those ends, and without graphite 9 of the 15 precursors didn't decompose below 650 °C. Most of the processes that grew the metal burn the ligands of Ru, Rh or Ir, and none confirms the model's growth from a chloride, or of a silicide or an aluminide. The model also missed our pass mark on published processes for Co, Cu, Ni, Pt, W and four nitrides, with no silicide or aluminide among them. They were listed beforehand, but the model was then changed after runs on closely related cycles, and a few weren't calculated. In rev-vdW-DF2 it grew the metal in 13 of 15 that did (7 if every adsorbate crowds every other, and 4 in RPBE), though two of those were only a Cu precursor's own decomposition. The count stayed at 13 until more of nitrogen's steps were added, which made it 14, but that came after these results had been seen, so the gain is no test. It grew the metal in just 2 of 12 more that had been set aside as poorer tests. It grew a conducting nitride in 2 of 10 that did, and only from 450 °C. Of 28 that gave an oxide, another nitride or nothing, it wrongly grew the conductor in 11 (4 with that crowding), and nothing in 14. With O₂ or O₃ as the only co-reactant, all 12 processes of Co, Cu, Ni and W really gave oxides, but it gave the metal in 7. It was off by a mean 122 K (23% of the absolute temperature; +89 K with its sign) in 11 lowest reported temperatures of growth, most of all on the nitrides, against 79 K for guessing their median. In 11 temperatures of decomposition, many only bounds and none on Cu or Ni, it was off by 264 K (51%; +264 K), or 135 K (26%; +84 K) with graphite, against 66 K. Those figures count as 650 °C the 2 that didn't grow below that, and the 7 that didn't decompose (1 with graphite)."], "members": [{"member": "Ru(0001)", "note": "With shared crowding, 0 K. The precursor's own deposition leaves 0 K of rev-vdW-DF2's window if its carbon can also become graphite with no barrier. At 350 °C rev-vdW-DF2 favours solid C after Ru(tmm)(CO)3, by 1.15 eV an atom. The model keeps such atoms on top, for another dose to remove, so a real film may be less pure, or that solid. The precursor's carbon has no sink in the model's main runs, so any that stays shuts the face, and limits the growth by assumption. A lack of deposition by the precursor alone, or a window's upper end, is therefore no sign that it's stable. In the other limit, if its carbon can also become graphite with no barrier, which may be too easy, the precursor alone first goes on depositing at 300 °C in rev-vdW-DF2. Only bare C atoms and chains become graphite, so any other fragments can jam the face, and delay that by over 100 K.", "rev-vdW-DF2": 75.0, "r²SCAN+rVV10": 75.0, "optB88-vdW": 75.0, "RPBE": 75.0}, {"member": "Ru(10-11)", "note": "With shared crowding, 0 K. The precursor's own deposition leaves 0 K of rev-vdW-DF2's window if its carbon can also become graphite with no barrier. At 375 °C rev-vdW-DF2 favours solid C after Ru(tmm)(CO)3, by 0.88 eV an atom. The model keeps such atoms on top, for another dose to remove, so a real film may be less pure, or that solid. The precursor's carbon has no sink in the model's main runs, so any that stays shuts the face, and limits the growth by assumption. A lack of deposition by the precursor alone, or a window's upper end, is therefore no sign that it's stable. In the other limit, if its carbon can also become graphite with no barrier, which may be too easy, the precursor alone first goes on depositing at 275 °C in rev-vdW-DF2. Only bare C atoms and chains become graphite, so any other fragments can jam the face, and delay that by over 100 K.", "rev-vdW-DF2": 75.0, "r²SCAN+rVV10": 50.0, "optB88-vdW": 75.0, "RPBE": 100.0}, {"member": "Ru(10-15)", "note": "In the model all sites are alike, and each fragment and top has the best place that was found, so on this face every site can act as the step's edge, and the terraces have no paths of their own. As the precursor lands, a ligand already lets go of much of its hold on the metal, so its binding includes that, and its first barriers aren't those of the whole molecule. Whether a search finds such a form is partly chance, and can make similar precursors' binding differ by over 2 eV. The precursor's carbon has no sink in the model's main runs, so any that stays shuts the face, and limits the growth by assumption. A lack of deposition by the precursor alone, or a window's upper end, is therefore no sign that it's stable. In the other limit, if its carbon can also become graphite with no barrier, which may be too easy, the precursor alone first goes on depositing at 125 °C in rev-vdW-DF2. Only bare C atoms and chains become graphite, so any other fragments can jam the face, and delay that by over 100 K.", "rev-vdW-DF2": 0.0, "r²SCAN+rVV10": 0.0, "optB88-vdW": 0.0, "RPBE": 25.0}], "agreement": {"margin": 25.0, "all methods but RPBE": {"on_each_member's_sign": {"agree": 2, "disagree": 0, "too_close_to_tell": 1}, "on_each_pair's_order": {"agree": 2, "disagree": 0, "too_close_to_tell": 1}}, "all methods": {"on_each_member's_sign": {"agree": 2, "disagree": 0, "too_close_to_tell": 1}, "on_each_pair's_order": {"agree": 2, "disagree": 0, "too_close_to_tell": 1}}, "r²SCAN+rVV10 against rev-vdW-DF2": {"on_each_member's_sign": {"agree": 2, "disagree": 0, "too_close_to_tell": 1}, "on_each_pair's_order": {"agree": 2, "disagree": 0, "too_close_to_tell": 1}, "mean_difference": -8.33, "mean_absolute_difference_as_percent_of_the_mean_size": 16.7, "mean_absolute_difference_in_changes_between_members_as_percent_of_their_mean_size": 33.3}, "optB88-vdW against rev-vdW-DF2": {"on_each_member's_sign": {"agree": 2, "disagree": 0, "too_close_to_tell": 1}, "on_each_pair's_order": {"agree": 2, "disagree": 0, "too_close_to_tell": 1}, "mean_difference": 0.0, "mean_absolute_difference_as_percent_of_the_mean_size": 0.0, "mean_absolute_difference_in_changes_between_members_as_percent_of_their_mean_size": 0.0}, "RPBE against rev-vdW-DF2": {"on_each_member's_sign": {"agree": 2, "disagree": 0, "too_close_to_tell": 1}, "on_each_pair's_order": {"agree": 2, "disagree": 0, "too_close_to_tell": 1}, "mean_difference": 16.7, "mean_absolute_difference_as_percent_of_the_mean_size": 33.3, "mean_absolute_difference_in_changes_between_members_as_percent_of_their_mean_size": 33.3}}}]}